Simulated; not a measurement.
{"formula": "Pt12Ga3Si", "space_group": "P4/mmm", "property": "Bader charges", "method": {"name": "r²SCAN, with Bader's analysis of the density", "program": "our DFT code", "known_error": "In our tests on over 100 crystals, our DFT code's and VASP's mean charges of an element differed by 0.01 e in the median, and by about 0.3 e at most, in perchlorates, where our DFT code's match a calculation with all the electrons."}, "notes": ["A Bader charge is not an oxidation state: in a salt it's usually smaller, and in an alloy it also counts how the atoms share the space.", "Our own script averages the atoms' charges, and gives any maximum of the density on a bond between two like atoms of a non-metal or metalloid to those atoms.", "Electrons between the atoms, as in an electride, count as an atom's unless the density has a maximum there.", "The values leave out spin–orbit coupling."], "values": {"mean_charges_e": {"Pt": -0.33, "Ga": 0.98, "Si": 1.03}, "mean_basin_volumes_Å3": {"Pt": 16.3, "Ga": 10.3, "Si": 10.3}}, "structure": {"cell": {"a": 3.9, "c": 15.596}, "sites": [["Pt", "1a", 0, 0, 0], ["Pt", "1b", 0, 0, 0.5], ["Pt", "2g", 0, 0, 0.2522], ["Pt", "4i", 0, 0.5, 0.1255], ["Pt", "4i", 0, 0.5, 0.3782], ["Ga", "1c", 0.5, 0.5, 0], ["Ga", "2h", 0.5, 0.5, 0.2477], ["Si", "1d", 0.5, 0.5, 0.5]], "relaxed_in": "r²SCAN", "starting_structure": "a guess, made by putting other elements into a known structure and scaling its cell"}, "ground_state": {"method": "r²SCAN", "program": "our DFT code", "energy_above_hull_meV_per_atom": 72, "magnetic_order": "none"}, "run_times": {"this_property": ["Our DFT code, r²SCAN single point with Bader charges (16 atoms, 864 k-points): 28 s on 16 vCPUs (Intel Xeon)."]}}